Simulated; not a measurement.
{"material": "I4₁/a BaAu₂O₄(100) on P-62m NaO(0001)", "family": "junctions of semiconductors and insulators", "design": {"substrate": "NaO", "film": "BaAu2O4", "fit": 1}, "method": "One abrupt interface between two stoichiometric slabs in vacuum, at 0 K, with the film strained to the substrate. Indices are on the axes of each space group's standard setting. Each crystal was relaxed beforehand in r²SCAN+rVV10 in VASP. The learned potential PET-MAD ranked its faces and endings, and with D3 chose the arrangement, and but for magnetic metals and some other magnets set the film's thinning and inner displacements and each slab's far face, which DFT holds as they are. r²SCAN+rVV10 in our DFT code (PAW, 480 eV, dipole correction) relaxed up to 6 Å on each side of the interface, and the same atoms of each slab alone, for up to three pairs of endings. The values are those of the pair with the highest work of separation less the cost of its two cuts, which is the potential's less what the bare slabs gain in DFT. Band edges are those of the unstrained bulk crystals in HSE06, plus any spin–orbit shift from r²SCAN in VASP, lined up by the atoms' potentials in each slab's middle, and followed to the interface along any field there.", "check_against_measurements": {"summary": "The valence offsets were compared with published measurements on 103 pairs, whatever face was measured, and the conduction offsets on 40, many of them derived from measured gaps. They were 0.91 and 0.93 eV off (root mean square). Half of the valence offsets were within 0.38 eV, but 19 missed by over 1 eV, and the worst by 3.9 eV. Sorted afterwards, those with a face that is said to be made neutral by a partly filled plane, or with a warning of a field, did no better than predicting no change, and those with a gap of over 6 eV were about 1.2 eV off. The work and the dipole are unchecked. About a fifth of the library was added after this comparison: most of its magnets, ordered alloys and semimetals, every crystal of over 24 atoms, and those with Pr, Nd or a noble gas.", "properties": {"valence offset": {"bar": "missed, with a mean error in a change of 0.92 eV, against a bar of 0.35 and 1.76 for predicting no change", "least_change_taken_as_resolved": "0.95 eV"}, "conduction offset": {"bar": "missed, with a mean error in a change of 0.70 eV, against a bar of 0.35 and 1.42 for predicting no change", "least_change_taken_as_resolved": "0.95 eV"}}}, "known_limit": "Our DFT code often warns that a k-mesh, which is shifted off Γ, lacks the crystal's symmetry. For 107 bulk crystals with that warning, the HSE06 gaps were within 0.1 eV of VASP's. Its effect on the slabs is untested.", "warnings": ["Nothing tests how far the two crystals would react in time, or whether this interface could be grown. Other faces, endings or oxygen contents can give very different values."], "caution": "Some of these results are doubtful; see the notes after them.", "substrate": {"formula": "NaO", "space_group": "P-62m", "lattice_lengths_A": [6.106, 6.106, 4.4], "face": "(0001)", "cells_in_the_ending": 2, "outer_planes_before_relaxing": "O₂, Na₃ at 0.8 Å, O₂ at 1.5 Å, O₂ at 2.2 Å", "on_the_relaxed_bare_face": "each element's outermost atom lies at a depth of 0.0 Å for O and 0.1 Å for Na", "hse06_gap_eV": 3.98, "r2scan_rvv10_gap_without_spin_orbit_coupling_eV": 2.45, "spin_orbit_coupling_included": false, "bare_ionisation_energy_eV": 4.46, "bare_electron_affinity_eV": 0.49}, "film": {"formula": "BaAu2O4", "space_group": "I4_1/a", "lattice_lengths_A": [6.426, 6.426, 10.284], "face": "(100)", "cells_in_the_ending": 1, "outer_planes_before_relaxing": "AuO₂, O₂ at 0.8 Å, Ba₂Au₂ at 1.7 Å, O₂ at 2.7 Å (the cut goes through a plane of Au₂O₄, and leaves it partly filled, with AuO₂)", "on_the_relaxed_bare_face": "each element's outermost atom lies at a depth of 0.0 Å for O, 0.1 Å for Au and 1.3 Å for Ba", "note": "The lattice lengths are the unstrained crystal's, and the bare levels the strained film's.", "hse06_gap_eV": 3.01, "r2scan_rvv10_gap_without_spin_orbit_coupling_eV": 1.83, "spin_orbit_coupling_included": true, "bare_ionisation_energy_eV": 6.71, "bare_electron_affinity_eV": 3.71}, "fit": "1 cell of BaAu₂O₄(100) on 2 of NaO(0001), with [010] along [2-1-10], in 64.6 Å² and 204 atoms; the film is strained by +2.8% and −5.0% in the plane and +1.1% along its normal", "values": {"valence_offset_eV": -0.18, "conduction_offset_eV": -1.15, "work_of_separation_J_per_m2": 1.94, "shortest_distance_across_A": 2.01, "interface_dipole_eV": 2.07, "alignment": "staggered (type II), with the lower conduction edge in BaAu₂O₄ and the higher valence edge in NaO"}, "standard_errors": {"valence_offset_eV": 0.11, "conduction_offset_eV": 0.11, "interface_dipole_eV": 0.11}, "definitions": {"valence_offset_eV": "The film's valence edge less the substrate's.", "conduction_offset_eV": "The film's conduction edge less the substrate's.", "work_of_separation_J_per_m2": "The energy to part the interface into two relaxed slabs, with the film still strained.", "shortest_distance_across_A": "The shortest distance between an atom of the substrate and one of the film.", "interface_dipole_eV": "How far joining raises the film's levels against the substrate's, from where a common vacuum level puts them.", "standard_errors": "Rough allowances for tied endings, a field in a slab, charge in r²SCAN's bands or a semimetal's gap on the k-mesh. They aren't statistical, and leave out the method's own error."}, "search": ["the learned potential PET-MAD, with D3's dispersion, relaxed 96 placings of 3 pairs of endings, and has a work of separation of 2.06 J/m² for this one", "NaO(0001) is made neutral by a partly filled outer plane, and ends, before relaxing and in 2 cells of its face, in O₂, Na₃ at 0.8 Å, O₂ at 1.5 Å, O₂ at 2.2 Å", "BaAu₂O₄ ends, before relaxing and in one cell of its face, in AuO₂, O₂ at 0.8 Å, Ba₂Au₂ at 1.7 Å, O₂ at 2.7 Å (the cut goes through a plane of Au₂O₄, and leaves it partly filled, with AuO₂)"], "other_endings": ["in the same DFT with BaAu₂O₄ ending in O, AuO₂ at 0.7 Å, O at 1.3 Å, Ba₂Au₂ at 2.3 Å (the cut goes through a plane of O₂, and leaves it partly filled, with O), which ranks 0.53 J/m² behind: valence offset −0.38 eV, conduction offset −1.35 eV, dipole +2.56 eV and work of separation 1.61 J/m², with a bare ionisation energy of 7.39 eV for BaAu₂O₄ and Au–O nearest across (its joined cell's furthest atom, of O, moved 1.79 Å; less sure, for a field in a slab, next to no gap in the joined cell, states deep in a bare slab's gap, a rearranged joined cell and a rearranged bare slab)", "in the same DFT with BaAu₂O₄ ending in another arrangement of the same planes, which ranks 0.60 J/m² behind: valence offset −0.37 eV, conduction offset −1.35 eV, dipole +2.12 eV and work of separation 1.43 J/m², with a bare ionisation energy of 6.96 eV for BaAu₂O₄ and Au–O nearest across (its joined cell's furthest atom, of Na, moved 1.81 Å; less sure, for a field in a slab, next to no gap in the joined cell, states deep in a bare slab's gap, a rearranged joined cell and a rearranged bare slab)"], "bonding": "shortest distance across 2.01 Å (Au–O, the film's atom first); contacts within 1.17 times their covalent radii and 0.7 Å of both atoms' shortest: Au–O 1.5 per nm² at 2.01 Å, O–Na 20.1 per nm² at 2.17–2.62 Å, Ba–O 7.7 per nm² at 2.66–3.26 Å, Ba–Na 1.5 per nm² at 3.16 Å", "structure": {"cell_A": [[-3.053, 5.288, 0.0], [-9.158, -5.288, 0.0], [0.0, 0.0, 56.0]], "symbols": "O O Na Na Na O O O O Na Na Na Na Na Na O O O O O O Na Na Na Na Na Na O O O O O O Na Na Na Na Na Na O O O O O O Na Na Na Na Na Na O O O O O O Na Na Na Na Na Na O O O O O O Na Na Na Na Na Na O O O O O O Na Na Na Na Na Na O O O O O O Na Na Na Na Na Na O O O O O O Na Na Na Na Na Na O O O O Na Na Na O O O O Au O O Ba Ba Au Au O O O O Au Au O O O O Ba Ba Au Au O O O O Au Au O O O O Ba Ba Au Au O O O O Au Au O O O O Ba Ba Au Au O O O O Au Au O O O O Ba Ba Au Au O O O O Au Au O O O O Ba Ba Au Au O O Au O O", "substrate_atoms": 120, "positions_from_the_learned_potential_A": [[-6.58, 2.72, 7.92], [-3.04, 1.2, 6.71], [-4.69, 2.56, 6.78], [-1.24, 0.32, 7.57], [-4.35, -0.47, 7.52], [-5.57, 3.77, 8.39], [-3.13, 1.49, 8.22], [-11.64, 0.15, 8.93], [-6.26, -0.59, 9.01], [-5.13, 1.83, 9.52], [-2.33, 3.29, 9.49], [-2.37, 0.02, 9.93], [-7.95, -3.22, 9.76], [-4.77, -2.02, 9.77], [-8.27, 0.03, 9.72], [-0.05, 0.08, 10.33], [-6.05, -0.06, 10.43], [-6.09, 3.51, 11.25], [-3.09, 1.78, 11.17], [-9.15, -1.73, 11.02], [-9.11, 1.74, 11.06], [-3.97, 3.7, 11.91], [-10.07, -3.66, 11.86], [-4.29, -0.0, 11.95], [-6.98, -1.59, 11.87], [-6.98, 1.56, 11.93], [-10.42, -0.02, 11.8], [-3.07, -1.77, 12.78], [-3.05, 1.77, 12.7], [-9.14, -1.74, 12.56], [-9.16, 1.74, 12.59], [0.0, 0.0, 13.34], [-6.11, -0.0, 13.34], [-4.99, 1.93, 14.11], [-1.94, 3.35, 14.11], [-2.23, 0.0, 14.11], [-8.04, -3.35, 14.11], [-4.99, -1.93, 14.11], [-8.34, -0.0, 14.11], [0.0, 0.0, 14.87], [-6.11, -0.0, 14.87], [-6.11, 3.52, 15.53], [-3.05, 1.76, 15.53], [-9.16, -1.76, 15.53], [-6.11, -3.52, 15.53], [-3.97, 3.7, 16.31], [-0.92, 1.59, 16.31], [-4.27, 0.0, 16.31], [-7.02, -1.59, 16.31], [-7.02, 1.59, 16.31], [-10.38, -0.0, 16.31], [-6.11, 3.52, 17.08], [-3.05, 1.76, 17.08], [-9.16, -1.76, 17.08], [-6.11, -3.52, 17.08], [0.0, 0.0, 17.74], [-6.11, -0.0, 17.74], [-4.99, 1.93, 18.51], [-1.94, 3.35, 18.51], [-2.23, 0.0, 18.51], [-8.04, -3.35, 18.51], [-4.99, -1.93, 18.51], [-8.34, -0.0, 18.51], [0.0, 0.0, 19.27], [-6.11, -0.0, 19.27], [-6.11, 3.52, 19.93], [-3.05, 1.76, 19.93], [-9.16, -1.76, 19.93], [-6.11, -3.52, 19.93], [-3.97, 3.7, 20.71], [-0.92, 1.59, 20.71], [-4.27, 0.0, 20.71], [-7.02, -1.59, 20.71], [-7.02, 1.59, 20.71], [-10.38, -0.0, 20.71], [-6.11, 3.52, 21.48], [-3.05, 1.76, 21.48], [-9.16, -1.76, 21.48], [-6.11, -3.52, 21.48], [0.0, 0.0, 22.14], [-6.11, -0.0, 22.14], [-4.99, 1.93, 22.91], [-1.94, 3.35, 22.91], [-2.23, 0.0, 22.91], [-8.04, -3.35, 22.91], [-4.99, -1.93, 22.91], [-8.34, -0.0, 22.91], [0.0, 0.0, 23.67], [-6.11, -0.0, 23.67], [-6.13, 3.51, 24.3], [-3.05, 1.8, 24.27], [-9.14, -1.78, 24.23], [-6.08, -3.5, 24.29], [-4.03, 3.8, 25.21], [-0.89, 1.49, 25.2], [-4.23, 0.02, 25.22], [-6.99, -1.54, 25.24], [-7.01, 1.53, 25.14], [-10.36, 0.03, 25.01], [-6.19, 3.45, 25.81], [-3.07, 1.82, 25.78], [-9.19, -1.77, 25.74], [-9.15, 1.76, 25.81], [-11.86, 0.13, 26.64], [-5.98, 0.17, 26.72], [-4.83, 2.34, 27.5], [-1.9, 3.21, 27.04], [-2.52, -0.26, 28.68], [-7.89, -2.9, 27.59], [-4.85, -1.97, 27.36], [-8.79, -0.03, 27.28], [-3.73, 4.59, 27.35], [-6.74, -0.84, 27.54], [-9.55, -1.69, 28.64], [-9.37, 1.31, 28.91], [-5.68, -2.16, 30.03], [-6.44, 0.85, 29.01], [-11.36, -0.14, 28.85], [-10.26, -1.78, 29.92], [-7.39, -3.72, 29.9], [-8.16, -0.64, 49.29], [-11.39, -0.28, 49.07], [-6.9, -2.11, 49.1], [-9.18, 1.54, 48.32], [-10.98, -1.6, 48.72], [-2.52, 0.38, 47.5], [-6.81, 1.25, 47.81], [-7.82, -4.39, 47.48], [-9.25, -1.34, 47.7], [-0.25, 0.1, 46.54], [-7.72, -0.73, 46.51], [-5.15, 3.42, 46.21], [-5.0, -0.12, 46.21], [-3.14, 3.47, 46.03], [-6.12, -1.8, 46.0], [-10.3, -1.83, 45.99], [-7.3, -3.4, 45.78], [-3.02, 1.58, 45.36], [-7.58, 2.41, 45.43], [-8.84, 0.16, 44.33], [-9.58, -3.77, 44.29], [-4.62, 0.79, 44.42], [-6.15, 3.43, 44.43], [-6.22, -0.0, 43.48], [-1.6, -0.86, 43.48], [-8.14, -2.0, 42.88], [-11.12, -0.2, 42.87], [-6.13, -1.88, 42.77], [-3.08, 3.41, 42.77], [-4.12, -1.76, 42.67], [-4.18, 1.73, 42.67], [-9.09, 1.53, 42.07], [-1.5, 2.38, 42.07], [-2.68, 0.11, 41.15], [-6.52, 1.42, 41.15], [-10.71, 0.76, 41.15], [-9.18, -1.88, 41.15], [-0.12, -0.0, 40.23], [-7.71, -0.86, 40.23], [-5.08, 3.29, 39.63], [-5.02, -0.2, 39.63], [-3.08, 3.41, 39.52], [-6.13, -1.88, 39.52], [-10.23, -1.76, 39.42], [-7.24, -3.56, 39.42], [-2.98, 1.53, 38.83], [-7.61, 2.38, 38.82], [-8.79, 0.11, 37.9], [-9.57, -3.87, 37.9], [-4.6, 0.76, 37.9], [-6.13, 3.41, 37.9], [-6.22, -0.0, 36.98], [-1.6, -0.86, 36.98], [-8.14, -2.0, 36.38], [-11.12, -0.2, 36.38], [-6.13, -1.88, 36.28], [-3.08, 3.41, 36.28], [-4.12, -1.76, 36.18], [-4.18, 1.73, 36.18], [-9.09, 1.53, 35.58], [-1.5, 2.38, 35.57], [-2.65, 0.07, 34.66], [-6.55, 1.43, 34.53], [-10.66, 0.71, 34.65], [-9.15, -1.94, 34.65], [-3.12, 5.18, 33.75], [-7.64, -0.98, 33.75], [-5.06, 3.28, 33.04], [-4.96, -0.31, 33.26], [-3.05, 3.31, 33.0], [-6.04, -1.99, 33.02], [-10.19, -1.9, 32.92], [-7.11, -3.69, 32.91], [-2.94, 1.42, 32.32], [-7.58, 2.35, 32.03], [-8.74, -0.07, 31.31], [-9.48, -4.04, 31.49], [-4.61, 0.53, 31.48], [-5.91, 3.31, 31.17], [-6.29, -0.26, 30.87], [-4.32, 4.27, 30.48], [-2.78, 2.42, 29.71], [-6.6, 3.11, 29.27], [-4.24, 1.08, 29.57]], "relaxed_positions_A": [[-6.58, 2.72, 7.92], [-3.04, 1.2, 6.71], [-4.69, 2.56, 6.78], [-1.24, 0.32, 7.57], [-4.35, -0.47, 7.52], [-5.57, 3.77, 8.39], [-3.13, 1.49, 8.22], [-11.64, 0.15, 8.93], [-6.26, -0.59, 9.01], [-5.13, 1.83, 9.52], [-2.33, 3.29, 9.49], [-2.37, 0.02, 9.93], [-7.95, -3.22, 9.76], [-4.77, -2.02, 9.77], [-8.27, 0.03, 9.72], [-0.05, 0.08, 10.33], [-6.05, -0.06, 10.43], [-6.09, 3.51, 11.25], [-3.09, 1.78, 11.17], [-9.15, -1.73, 11.02], [-9.11, 1.74, 11.06], [-3.97, 3.7, 11.91], [-10.07, -3.66, 11.86], [-4.29, -0.0, 11.95], [-6.98, -1.59, 11.87], [-6.98, 1.56, 11.93], [-10.42, -0.02, 11.8], [-3.07, -1.77, 12.78], [-3.05, 1.77, 12.7], [-9.14, -1.74, 12.56], [-9.16, 1.74, 12.59], [0.0, 0.0, 13.34], [-6.11, 0.0, 13.34], [-4.99, 1.93, 14.11], [-1.94, 3.35, 14.11], [-2.23, 0.0, 14.11], [-8.04, -3.35, 14.11], [-4.99, -1.93, 14.11], [-8.34, 0.0, 14.11], [0.0, 0.0, 14.87], [-6.11, 0.0, 14.87], [-6.11, 3.52, 15.53], [-3.05, 1.76, 15.53], [-9.16, -1.76, 15.53], [-6.11, -3.52, 15.53], [-3.97, 3.7, 16.31], [-0.92, 1.59, 16.31], [-4.27, 0.0, 16.31], [-7.02, -1.59, 16.31], [-7.02, 1.59, 16.31], [-10.38, 0.0, 16.31], [-6.11, 3.52, 17.08], [-3.05, 1.76, 17.08], [-9.16, -1.76, 17.08], [-6.11, -3.52, 17.08], [0.0, 0.0, 17.74], [-6.11, 0.0, 17.74], [-4.99, 1.93, 18.51], [-1.94, 3.35, 18.51], [-2.23, 0.0, 18.51], [-8.04, -3.35, 18.51], [-4.99, -1.93, 18.51], [-8.34, 0.0, 18.51], [0.0, 0.0, 19.27], [-6.11, 0.0, 19.27], [-6.11, 3.52, 19.93], [-3.05, 1.76, 19.93], [-9.16, -1.76, 19.93], [-6.11, -3.52, 19.93], [-3.97, 3.7, 20.71], [-0.92, 1.59, 20.71], [-4.27, 0.0, 20.71], [-7.02, -1.59, 20.71], [-7.02, 1.59, 20.71], [-10.38, 0.0, 20.71], [-6.11, 3.52, 21.48], [-3.05, 1.76, 21.48], [-9.16, -1.76, 21.48], [-6.11, -3.52, 21.48], [0.0, 0.0, 22.14], [-6.11, 0.0, 22.14], [-4.99, 1.93, 22.91], [-1.94, 3.35, 22.91], [-2.23, 0.0, 22.91], [-8.04, -3.35, 22.91], [-4.99, -1.93, 22.91], [-8.34, 0.0, 22.91], [0.0, 0.0, 23.67], [-6.11, 0.0, 23.67], [-6.15, 3.51, 24.34], [-3.06, 1.79, 24.31], [-9.15, -1.79, 24.28], [-6.09, -3.5, 24.32], [-4.04, 3.8, 25.19], [-0.91, 1.47, 25.21], [-4.26, 0.02, 25.24], [-6.99, -1.54, 25.24], [-7.01, 1.51, 25.12], [-10.37, 0.03, 25.02], [-6.2, 3.44, 25.84], [-3.11, 1.83, 25.81], [-9.21, -1.78, 25.78], [-9.15, 1.75, 25.84], [-11.85, 0.16, 26.69], [-6.06, 0.17, 26.75], [-4.82, 2.36, 27.52], [-1.91, 3.21, 27.06], [-2.53, -0.27, 28.66], [-7.9, -2.91, 27.61], [-4.85, -2.05, 27.39], [-8.78, -0.04, 27.3], [-3.76, 4.63, 27.3], [-6.72, -0.88, 27.58], [-9.57, -1.67, 28.7], [-9.35, 1.31, 28.93], [-5.66, -2.15, 30.06], [-6.43, 0.85, 29.02], [-11.49, -0.13, 28.91], [-10.28, -1.73, 29.96], [-7.37, -3.73, 29.9], [-8.12, -0.64, 49.3], [-11.35, -0.29, 49.08], [-6.86, -2.12, 49.11], [-9.14, 1.54, 48.33], [-10.94, -1.6, 48.72], [-2.48, 0.38, 47.51], [-6.78, 1.24, 47.82], [-7.78, -4.39, 47.49], [-9.21, -1.34, 47.71], [-0.21, 0.09, 46.55], [-7.68, -0.73, 46.51], [-5.12, 3.41, 46.22], [-4.96, -0.12, 46.22], [-3.1, 3.46, 46.04], [-6.08, -1.81, 46.01], [-10.26, -1.84, 46.0], [-7.26, -3.41, 45.79], [-2.98, 1.58, 45.37], [-7.54, 2.41, 45.43], [-8.8, 0.16, 44.34], [-9.54, -3.77, 44.29], [-4.59, 0.79, 44.43], [-6.11, 3.42, 44.44], [-6.18, -0.01, 43.48], [-1.56, -0.86, 43.49], [-8.1, -2.01, 42.88], [-11.08, -0.21, 42.88], [-6.09, -1.88, 42.78], [-3.04, 3.4, 42.78], [-4.08, -1.77, 42.68], [-4.14, 1.73, 42.68], [-9.05, 1.53, 42.08], [-1.46, 2.38, 42.08], [-2.65, 0.11, 41.16], [-6.48, 1.42, 41.16], [-10.67, 0.76, 41.16], [-9.14, -1.89, 41.16], [-0.08, -0.01, 40.24], [-7.67, -0.86, 40.24], [-5.05, 3.28, 39.64], [-4.98, -0.21, 39.63], [-3.04, 3.4, 39.53], [-6.09, -1.88, 39.53], [-10.19, -1.77, 39.43], [-7.2, -3.56, 39.43], [-2.94, 1.53, 38.83], [-7.57, 2.38, 38.83], [-8.75, 0.11, 37.91], [-9.54, -3.87, 37.91], [-4.56, 0.76, 37.91], [-6.09, 3.4, 37.91], [-6.18, -0.01, 36.99], [-1.56, -0.86, 36.99], [-8.1, -2.01, 36.39], [-11.08, -0.21, 36.39], [-6.09, -1.88, 36.29], [-3.04, 3.4, 36.28], [-4.08, -1.77, 36.19], [-4.14, 1.73, 36.18], [-9.05, 1.53, 35.59], [-1.46, 2.38, 35.58], [-2.62, 0.07, 34.65], [-6.5, 1.43, 34.54], [-10.63, 0.71, 34.66], [-9.12, -1.94, 34.67], [-3.08, 5.19, 33.75], [-7.6, -0.97, 33.77], [-5.02, 3.3, 33.04], [-4.92, -0.3, 33.28], [-3.01, 3.31, 33.02], [-6.01, -1.97, 33.04], [-10.14, -1.89, 32.94], [-7.09, -3.68, 32.93], [-2.89, 1.43, 32.29], [-7.54, 2.37, 32.05], [-8.7, -0.04, 31.38], [-9.44, -4.0, 31.55], [-4.58, 0.53, 31.49], [-5.86, 3.31, 31.17], [-6.27, -0.25, 30.89], [-4.27, 4.27, 30.44], [-2.78, 2.43, 29.76], [-6.59, 3.11, 29.28], [-4.22, 1.1, 29.58]], "largest_force_eV_per_A": 0.017}, "notes_on_the_results": {"warnings": ["The slab of NaO carries a field, by which its levels are put 0.42 eV higher at the interface than in its middle. The values are less sure for that.", "NaO's bare levels, and so the dipole, are those of its partly filled plane, and may be far from a real surface's. So may the line-up, where the crystals hardly bond.", "The slab of BaAu₂O₄ carries a field, by which its levels are put 0.59 eV higher at the interface than in its middle. The values are less sure for that.", "Alone, the slab of BaAu₂O₄ has states deep in its gap, as a face that isn't fully reconstructed does. Its bare levels, the dipole and the work may therefore be far from a real surface's, and so may the line-up where the crystals hardly bond.", "The joined cell has next to no gap in r²SCAN, so the offsets depend on how the states there are filled.", "The joined cell has rearranged, moving an atom of Na in NaO by 1.6 Å, and another search could end elsewhere.", "The crystals have begun to react or mix, and the values include that. These atoms have lost at least half of their shortest bonds to their own crystal, and are bonded to the other: 2 Na of NaO (from O to O).", "Alone, the slab of NaO has rearranged, moving an atom of Na by 1.6 Å. Its bare levels are that slab's, and the work is measured against it.", "Alone, the slab of BaAu₂O₄ has rearranged, moving an atom of O by 1.3 Å. Its bare levels are that slab's, and the work is measured against it."]}, "run_times": ["structure search with the learned potential PET-MAD and D3 (204 atoms): 972 s on 16 vCPUs (Intel Xeon).", "r²SCAN+rVV10 potentials and edges of a bulk crystal in our DFT code, 2 runs (12 to 14 atoms): 7 s each on 16 vCPUs (AMD EPYC).", "HSE06 band edges of a bulk crystal in our DFT code, 2 runs (12 to 14 atoms): 8 to 18 s each on 16 vCPUs (AMD EPYC, Intel Xeon).", "r²SCAN+rVV10 relaxation of a slab in our DFT code, 7 runs (84 to 204 atoms): 143 to 1,301 s each on 16 vCPUs (Intel Xeon).", "r²SCAN+rVV10 single point of a slab in our DFT code, 7 runs (84 to 204 atoms): 56 to 509 s each on 16 vCPUs (Intel Xeon)."]}